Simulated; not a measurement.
{"formula": "CoPTe", "space_group": "Pca2_1", "property": "elastic stiffness", "method": {"name": "r²SCAN, from the stresses under strains of about 1% with the atoms relaxed, at 0 K", "program": "dft", "known_error": "In our tests of r²SCAN on semiconductors and insulators without moments, the bulk modulus was typically 6% from the measured one (167 crystals), and the shear modulus 4%, mostly too high (57)."}, "notes": ["The constants are the independent ones, in Voigt's notation, with x along a and y in the plane of a and b.", "The first three moduli are a polycrystal's, as Hill's means of Reuss's and Voigt's bounds, and they give the sound speeds and the Debye temperature. The hydrostatic bulk modulus is a single crystal's, in the limit of zero pressure. The minimum conductivity is Cahill's estimate of what vibrations alone would carry in the same solid fully disordered, at high temperature, and isn't the crystal's.", "An elastically stable crystal can still have unstable vibrations.", "The values leave out spin–orbit coupling."], "caution": "The crystal's structure or ground state is in some doubt; see the notes after the results.", "structure": {"cell": {"a": 5.842, "b": 5.865, "c": 5.846}, "sites": [["Co", "4a", -0.0196, 0.2782, 0], ["P", "4a", 0.1271, 0.6148, 0.1336], ["Te", "4a", 0.1193, 0.139, 0.3858]], "relaxed_in": "r²SCAN", "starting_structure": "a guess, made by putting other elements into a known structure and scaling its cell"}, "values": {"bulk_modulus_GPa": 123, "shear_modulus_GPa": 102, "young_modulus_GPa": 239, "poisson_ratio": 0.18, "elastically_stable": true, "elastic_constants_GPa": {"C11": 302, "C12": 41.2, "C13": 38.5, "C22": 269, "C23": 35.5, "C33": 308, "C44": 84.6, "C55": 93.2, "C66": 84.6}, "density_g_per_cm3": 7.21, "hydrostatic_bulk_modulus_GPa": 123, "bulk_modulus_bounds_GPa": [123, 123], "shear_modulus_bounds_GPa": [99.7, 103], "universal_anisotropy_index": 0.19, "bulk_over_shear_modulus": 1.21, "young_moduli_along_x_y_z_GPa": [292, 260, 300], "linear_compressibilities_along_x_y_z_per_TPa": [2.57, 2.99, 2.58], "longitudinal_sound_speed_km_per_s": 5.99, "transverse_sound_speed_km_per_s": 3.75, "mean_sound_speed_km_per_s": 4.13, "debye_temperature_K": 481, "minimum_lattice_thermal_conductivity_W_per_m_K": 1.1}, "ground_state": {"method": "r²SCAN", "program": "dft", "energy_above_hull_meV_per_atom": 113, "magnetic_order": "none"}, "notes_on_the_results": {"notes": ["The remaining notes are on the crystal's structure and ground state.", "Another structure of this formula, one built by analogy with a form of CoPSe, in space group Pbca, lies 58 meV per atom below the crystal.", "Without spin–orbit coupling, a narrow gap in r²SCAN of a compound of Sb, Te, Hg or Tl can be too wide as well as too narrow."]}, "run_times": {"this_property": ["r²SCAN relaxation in a fixed cell for the elastic constants, 6 runs (12 atoms, 250 k-points, 4 steps): 21 to 75 s each on 16 vCPUs, summing to 4.1 min."]}}